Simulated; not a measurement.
{"formula": "U2SbO2", "space_group": "I4/mmm", "property": "plasma frequency and Fermi velocity", "method": {"name": "r²SCAN", "program": "The DFT code and BoltzTraP2 26.3.1", "known_error": "In our tests on 28 metals, its plasma frequencies missed the measured ones by 13% in the median and were mostly too high, most of all in the magnets Fe and FeSn, at 1.7 and 2.6 times the measured."}, "notes": ["BoltzTraP2 interpolated the bands from 941 irreducible k-points. The sums over the Fermi surface are at 300 K, without spin–orbit coupling, averaged over magnetic domains. The plasma frequency is Drude's, unscreened. All electrons are taken to have one mean free path λ, which isn't calculated. Correlations that make electrons heavier are left out.", "In reality an actinide's 5f bands are much changed by spin–orbit coupling and by correlation, which are left out, so these figures are only a rough guide wherever those bands reach the Fermi level.", "These are the figures of the magnetic order that is given, and can change much with that order.", "The remaining notes are on the crystal's structure and ground state.", "A partly filled 5f shell has several states in r²SCAN, and a calculation can end in one that is up to 0.1 eV per atom above the lowest, with another gap and another ranking of the magnetic orders. In our tests, r²SCAN's volumes for metals with moments on uranium ran from 4% too small to 7% too large.", "DFT can miss strong correlation in the 5f bands of uranium, so the real states at the Fermi level may be quite different.", "Without a U, r²SCAN can turn an insulating oxide or halide with moments into a metal.", "r²SCAN can give a metal moments that are too large, or that the real one lacks, and can choose the wrong order."], "caution": "The crystal's structure or ground state is in some doubt; see the notes after the results.", "values": {"plasma_frequency_eV": 1.38, "rms_fermi_velocity_1e5_m_per_s": 1.44, "resistivity_times_mean_free_path_1e-16_ohm_m2": 40.2, "lowest_plasma_frequency_eV": 0.54, "highest_plasma_frequency_eV": 1.65, "resistivity_times_mean_free_path_along_best_axis_1e-16_ohm_m2": 28.8, "resistivity_times_mean_free_path_along_worst_axis_1e-16_ohm_m2": 197, "spin_polarisation_of_current_percent": 100}, "structure": {"cell": {"a": 3.922, "c": 12.698}, "sites": [["U", "4e", 0, 0, 0.3502], ["Sb", "2a", 0, 0, 0], ["O", "4d", 0, 0.5, 0.25]], "relaxed_in": "r²SCAN", "starting_structure": "a guess, made by putting other elements into another crystal's structure, and relaxing or resizing it with learned potentials"}, "ground_state": {"method": "r²SCAN", "program": "dft", "energy_above_hull_meV_per_atom": 0, "magnetic_order": "ferromagnetic"}, "notes_on_the_results": {"notes": ["The plasma frequency is 1.65 eV in the ab plane and 0.54 along c, with a root mean square of 1.38.", "The resistivity times λ is 28.8 × 10⁻¹⁶ Ω m² in the ab plane and 197 along c, with a harmonic mean of 40.2.", "The mean plasma frequency is 1.38 eV for the majority spin and 0.00 eV for the minority spin, which add in squares. In these sums the two spins have 0.70 and 0.00 states per eV and atom. With one relaxation time, the current's spin polarisation is 100%, in favour of the majority spin.", "The remaining notes are on the crystal's structure and ground state.", "The ground state's moments on uranium are the spins alone, without the orbital moments that spin–orbit coupling brings. The real moments on uranium, and their order, may be quite different, and in many such metals they vanish.", "A distortion to a lower symmetry strains the crystal by up to 0.6% and shifts atoms by up to 0.01 Å, which is averaged out in the structure that is given."]}, "run_times": {"this_property": ["r²SCAN single point with band energies, 5 runs (5 atoms, 972 k-points, spin-polarised): from 31 s (bands at 941 k-points) to 64 s (bands at 363 k-points) on 16 vCPUs, summing to 4.1 min.", "BoltzTraP2, band interpolation and Boltzmann transport, 3 runs (5 atoms, 7 bands): from 4 s (143 irreducible k-points) to 10 s (941 irreducible k-points) on 4 vCPUs (AMD EPYC), summing to 20 s.", "Together these used 67 vCPU-minutes."]}}